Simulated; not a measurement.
{"series": "Thermal ALD on Mo₅Si₃(110) from MoBr4", "what_changes": "the co-reactant", "about": "These values are gathered from the members' own records, and the series may have further members that aren't given here. A pair of members is compared in the methods that have both. The methods disagree on it if two put it in opposite orders, each by more than any stated margin, and it's otherwise too close to tell if one is within that margin. Signs are counted likewise. A percentage is null where the mean size is within the margin. Agreement between methods doesn't show that they're right.", "quantities": [{"quantity": "the lowest temperature at which the film grows, limited or not, in K", "methods_and_checks": ["Our own mean-field simulations of thermal ALD on one face of the film, every 25 °C from 50 to 650 °C, with rate constants from plane-wave DFT: rev-vdW-DF2's structures and vibrations, and each functional's single points. The model has only the film's own surface and buries free carbon only where a quantity says so, so it can miss the decomposition that ends a real window. It assumes that by-products never return, so that an uphill cycle can run, that a dose of Si or B limits itself, and that just one layer of a compound film can react in a cycle, and mixes freely. It also assumes that H and a co-reactant's own species don't crowd the precursor's, though in DFT's layers they do. Many windows rest on that, so a note gives rev-vdW-DF2's value with shared crowding where it differs. Each cycle has its own list of steps, whose choice can change a carbon-bearing precursor's growth hundreds of times, and decide whether there is any. A full layer can jam, since a step's products need their whole size in it, which can give a false lack of growth. Growth can be very sensitive to those sizes: making one residue 7% smaller cut one cycle's a hundredfold, and giving fragments that differ only in H their own sizes, in place of one, moved some onsets by over 200 K, in several functionals alike. Growth counts as the film's where it's near its composition, the precursor doesn't go on depositing with its residues, and no one foreign solid stays favoured, with over one atom a nm² of its foreign elements on the face, through all the doses (in unlimited growth, the precursor's) of the last cycle, or of most of the last ones where they swing. One usually is after some dose, so a real film may be impure. Growth doesn't count as self-limited where a longer dose of the precursor, or of a co-reactant with Al or Zn, was found to raise the deposit steeply, to several layers. All four functionals put every checked deposition from a halide, a carbonyl or RuO4 too far uphill, by about half of its enthalpy's mean size, so a lack of growth, or etching, may be false even where they agree. This model missed our pass mark against published processes (70% of each outcome right, and temperatures within 50 K, better than guessing their median and 75% in order). So did an earlier version, whose cases guided its changes. It ran at its own doses, on flat faces, and is fitted to no case, but wasn't built blind to any. Growth counted, self-limited or not, at any temperature that the paper tried, unless one foreign solid stayed favoured. The figures are rev-vdW-DF2's. Its new cases are too few for a pass. Of 6 processes that grew the metal, it grew it in 3, but all of those are just old cases with one more dose. In 6 that grew an oxide or a nitride, it grew no metal, but nothing else either. For 7 precursors, its temperatures of decomposition were a mean 219 K from the published ones (42% of the absolute temperature; +162 K with its sign), or 120 K (23%; +40 K) if their carbon can become graphite, against 85 K for guessing their median. Many of the published ones are only upper bounds, and one is disputed. On the old cases, which are no test of the changes, it grew the metal in 19 of the 24 that did (RPBE in 4, and rev-vdW-DF2 in 2 if every adsorbate crowds every other), and wrongly in 3 of the 11 that didn't. It was off by 78 K (16%; +58 K) in 18 lowest reported temperatures of growth, against 47 K for guessing, and by 267 K (50%; +255 K) in 8 of decomposition, or 126 K (24%; +37 K) with graphite, against 86 K. Temperatures outside 50 to 650 °C count as those ends, and without graphite 9 of the 15 precursors didn't decompose below 650 °C. Most of the processes that grew the metal burn the ligands of Ru, Rh or Ir, and none confirms the model's growth from a chloride, or of a silicide or an aluminide. The model also missed our pass mark on published processes for Co, Cu, Ni, Pt, W and four nitrides, with no silicide or aluminide among them. They were listed beforehand, but the model was then changed after runs on closely related cycles, and a few weren't calculated. In rev-vdW-DF2 it grew the metal in 13 of 15 that did (7 if every adsorbate crowds every other, and 4 in RPBE), though two of those were only a Cu precursor's own decomposition. The count stayed at 13 until more of nitrogen's steps were added, which made it 14, but that came after these results had been seen, so the gain is no test. It grew the metal in just 2 of 12 more that had been set aside as poorer tests. It grew a conducting nitride in 2 of 10 that did, and only from 450 °C. Of 28 that gave an oxide, another nitride or nothing, it wrongly grew the conductor in 11 (4 with that crowding), and nothing in 14. With O₂ or O₃ as the only co-reactant, all 12 processes of Co, Cu, Ni and W really gave oxides, but it gave the metal in 7. It was off by a mean 122 K (23% of the absolute temperature; +89 K with its sign) in 11 lowest reported temperatures of growth, most of all on the nitrides, against 79 K for guessing their median. In 11 temperatures of decomposition, many only bounds and none on Cu or Ni, it was off by 264 K (51%; +264 K), or 135 K (26%; +84 K) with graphite, against 66 K. Those figures count as 650 °C the 2 that didn't grow below that, and the 7 that didn't decompose (1 with graphite)."], "members": [{"member": "Si2Cl6 and then H2", "note": "None up to 923 K in rev-vdW-DF2, r²SCAN+rVV10, optB88-vdW and RPBE. Any metal from the precursor by itself grows at this compound face's rates, though it would soon cover the face, so such growth may be false. MoBr3 leaves as fast as its vapour pressure in the model allows at 350 to 375 °C in rev-vdW-DF2; 400 to 425 °C in r²SCAN+rVV10; 375 to 400 °C in optB88-vdW. That rate is an upper bound, and the pressure can be several powers of ten off, so any etching, onset or end of growth there is unsure."}, {"member": "Si2H6", "note": "None up to 923 K in rev-vdW-DF2, r²SCAN+rVV10, optB88-vdW and RPBE. Any metal from the precursor by itself grows at this compound face's rates, though it would soon cover the face, so such growth may be false. MoBr3 leaves as fast as its vapour pressure in the model allows at 350 to 450 °C in rev-vdW-DF2; 400 to 500 °C in r²SCAN+rVV10; 375 to 475 °C in optB88-vdW. That rate is an upper bound, and the pressure can be several powers of ten off, so any etching, onset or end of growth there is unsure."}, {"member": "Si3H8", "note": "None up to 923 K in rev-vdW-DF2, r²SCAN+rVV10, optB88-vdW and RPBE. Any metal from the precursor by itself grows at this compound face's rates, though it would soon cover the face, so such growth may be false. MoBr3 leaves as fast as its vapour pressure in the model allows at 350 to 450 °C in rev-vdW-DF2; 400 to 500 °C in r²SCAN+rVV10; 375 to 475 °C in optB88-vdW. That rate is an upper bound, and the pressure can be several powers of ten off, so any etching, onset or end of growth there is unsure."}, {"member": "SiCl4 and then H2", "note": "None up to 923 K in rev-vdW-DF2, r²SCAN+rVV10, optB88-vdW and RPBE. Any metal from the precursor by itself grows at this compound face's rates, though it would soon cover the face, so such growth may be false. MoBr3 leaves as fast as its vapour pressure in the model allows at 350 to 400 °C in rev-vdW-DF2; 400 to 425 °C in r²SCAN+rVV10; 375 to 400 °C in optB88-vdW. That rate is an upper bound, and the pressure can be several powers of ten off, so any etching, onset or end of growth there is unsure."}, {"member": "SiH2Cl2", "note": "None up to 923 K in rev-vdW-DF2, r²SCAN+rVV10 and optB88-vdW. Any metal from the precursor by itself grows at this compound face's rates, though it would soon cover the face, so such growth may be false. MoBr3 leaves as fast as its vapour pressure in the model allows at 350 to 425 °C in rev-vdW-DF2; 400 to 500 °C in r²SCAN+rVV10; 375 to 475 °C in optB88-vdW. That rate is an upper bound, and the pressure can be several powers of ten off, so any etching, onset or end of growth there is unsure.", "RPBE": 598.0}, {"member": "SiH2I2", "note": "None up to 923 K in rev-vdW-DF2, r²SCAN+rVV10, optB88-vdW and RPBE. Any metal from the precursor by itself grows at this compound face's rates, though it would soon cover the face, so such growth may be false. MoBr3 leaves as fast as its vapour pressure in the model allows at 350 to 450 °C in rev-vdW-DF2; 400 to 500 °C in r²SCAN+rVV10; 375 to 475 °C in optB88-vdW. That rate is an upper bound, and the pressure can be several powers of ten off, so any etching, onset or end of growth there is unsure."}, {"member": "SiH3CH3", "note": "None up to 923 K in rev-vdW-DF2, r²SCAN+rVV10, optB88-vdW and RPBE. Any metal from the precursor by itself grows at this compound face's rates, though it would soon cover the face, so such growth may be false. MoBr3 leaves as fast as its vapour pressure in the model allows at 350 to 450 °C in rev-vdW-DF2; 400 to 500 °C in r²SCAN+rVV10; 375 to 475 °C in optB88-vdW. That rate is an upper bound, and the pressure can be several powers of ten off, so any etching, onset or end of growth there is unsure."}, {"member": "SiH3Cl", "note": "None up to 923 K in rev-vdW-DF2, r²SCAN+rVV10, optB88-vdW and RPBE. Any metal from the precursor by itself grows at this compound face's rates, though it would soon cover the face, so such growth may be false. MoBr3 leaves as fast as its vapour pressure in the model allows at 375 and 425 to 450 °C in rev-vdW-DF2; 400 to 500 °C in r²SCAN+rVV10; 375 to 475 °C in optB88-vdW. That rate is an upper bound, and the pressure can be several powers of ten off, so any etching, onset or end of growth there is unsure. At 400 °C in rev-vdW-DF2 the cycles don't settle, but swing, and their mean is given. Such swings need the model's uniform layer, and may not be real."}, {"member": "SiH3N(CH3)2", "note": "None up to 923 K in rev-vdW-DF2, r²SCAN+rVV10, optB88-vdW and RPBE. Any metal from the precursor by itself grows at this compound face's rates, though it would soon cover the face, so such growth may be false. MoBr3 leaves as fast as its vapour pressure in the model allows at 350 to 450 °C in rev-vdW-DF2; 400 to 500 °C in r²SCAN+rVV10; 375 to 475 °C in optB88-vdW. That rate is an upper bound, and the pressure can be several powers of ten off, so any etching, onset or end of growth there is unsure."}, {"member": "SiH4", "note": "None up to 923 K in rev-vdW-DF2, r²SCAN+rVV10, optB88-vdW and RPBE. Any metal from the precursor by itself grows at this compound face's rates, though it would soon cover the face, so such growth may be false. MoBr3 leaves as fast as its vapour pressure in the model allows at 350 to 450 °C in rev-vdW-DF2; 400 to 500 °C in r²SCAN+rVV10; 375 to 475 °C in optB88-vdW. That rate is an upper bound, and the pressure can be several powers of ten off, so any etching, onset or end of growth there is unsure."}, {"member": "SiH4 and then H2", "note": "None up to 923 K in rev-vdW-DF2, r²SCAN+rVV10, optB88-vdW and RPBE. Any metal from the precursor by itself grows at this compound face's rates, though it would soon cover the face, so such growth may be false. MoBr3 leaves as fast as its vapour pressure in the model allows at 350 to 425 °C in rev-vdW-DF2; 400 to 500 °C in r²SCAN+rVV10; 375 to 475 °C in optB88-vdW. That rate is an upper bound, and the pressure can be several powers of ten off, so any etching, onset or end of growth there is unsure."}, {"member": "SiHCl3 and then H2", "note": "None up to 923 K in rev-vdW-DF2, optB88-vdW and RPBE. Any metal from the precursor by itself grows at this compound face's rates, though it would soon cover the face, so such growth may be false. MoBr3 leaves as fast as its vapour pressure in the model allows at 350 to 400 °C in rev-vdW-DF2; 400 to 425 °C in r²SCAN+rVV10; 375 to 400 °C in optB88-vdW. That rate is an upper bound, and the pressure can be several powers of ten off, so any etching, onset or end of growth there is unsure.", "r²SCAN+rVV10": 723.0}]}, {"quantity": "the width of the film's window of self-limited growth up to 400 °C, in K (25 for each temperature in it)", "methods_and_checks": ["Our own mean-field simulations of thermal ALD on one face of the film, every 25 °C from 50 to 650 °C, with rate constants from plane-wave DFT: rev-vdW-DF2's structures and vibrations, and each functional's single points. The model has only the film's own surface and buries free carbon only where a quantity says so, so it can miss the decomposition that ends a real window. It assumes that by-products never return, so that an uphill cycle can run, that a dose of Si or B limits itself, and that just one layer of a compound film can react in a cycle, and mixes freely. It also assumes that H and a co-reactant's own species don't crowd the precursor's, though in DFT's layers they do. Many windows rest on that, so a note gives rev-vdW-DF2's value with shared crowding where it differs. Each cycle has its own list of steps, whose choice can change a carbon-bearing precursor's growth hundreds of times, and decide whether there is any. A full layer can jam, since a step's products need their whole size in it, which can give a false lack of growth. Growth can be very sensitive to those sizes: making one residue 7% smaller cut one cycle's a hundredfold, and giving fragments that differ only in H their own sizes, in place of one, moved some onsets by over 200 K, in several functionals alike. Growth counts as the film's where it's near its composition, the precursor doesn't go on depositing with its residues, and no one foreign solid stays favoured, with over one atom a nm² of its foreign elements on the face, through all the doses (in unlimited growth, the precursor's) of the last cycle, or of most of the last ones where they swing. One usually is after some dose, so a real film may be impure. Growth doesn't count as self-limited where a longer dose of the precursor, or of a co-reactant with Al or Zn, was found to raise the deposit steeply, to several layers. All four functionals put every checked deposition from a halide, a carbonyl or RuO4 too far uphill, by about half of its enthalpy's mean size, so a lack of growth, or etching, may be false even where they agree. This model missed our pass mark against published processes (70% of each outcome right, and temperatures within 50 K, better than guessing their median and 75% in order). So did an earlier version, whose cases guided its changes. It ran at its own doses, on flat faces, and is fitted to no case, but wasn't built blind to any. Growth counted, self-limited or not, at any temperature that the paper tried, unless one foreign solid stayed favoured. The figures are rev-vdW-DF2's. Its new cases are too few for a pass. Of 6 processes that grew the metal, it grew it in 3, but all of those are just old cases with one more dose. In 6 that grew an oxide or a nitride, it grew no metal, but nothing else either. For 7 precursors, its temperatures of decomposition were a mean 219 K from the published ones (42% of the absolute temperature; +162 K with its sign), or 120 K (23%; +40 K) if their carbon can become graphite, against 85 K for guessing their median. Many of the published ones are only upper bounds, and one is disputed. On the old cases, which are no test of the changes, it grew the metal in 19 of the 24 that did (RPBE in 4, and rev-vdW-DF2 in 2 if every adsorbate crowds every other), and wrongly in 3 of the 11 that didn't. It was off by 78 K (16%; +58 K) in 18 lowest reported temperatures of growth, against 47 K for guessing, and by 267 K (50%; +255 K) in 8 of decomposition, or 126 K (24%; +37 K) with graphite, against 86 K. Temperatures outside 50 to 650 °C count as those ends, and without graphite 9 of the 15 precursors didn't decompose below 650 °C. Most of the processes that grew the metal burn the ligands of Ru, Rh or Ir, and none confirms the model's growth from a chloride, or of a silicide or an aluminide. The model also missed our pass mark on published processes for Co, Cu, Ni, Pt, W and four nitrides, with no silicide or aluminide among them. They were listed beforehand, but the model was then changed after runs on closely related cycles, and a few weren't calculated. In rev-vdW-DF2 it grew the metal in 13 of 15 that did (7 if every adsorbate crowds every other, and 4 in RPBE), though two of those were only a Cu precursor's own decomposition. The count stayed at 13 until more of nitrogen's steps were added, which made it 14, but that came after these results had been seen, so the gain is no test. It grew the metal in just 2 of 12 more that had been set aside as poorer tests. It grew a conducting nitride in 2 of 10 that did, and only from 450 °C. Of 28 that gave an oxide, another nitride or nothing, it wrongly grew the conductor in 11 (4 with that crowding), and nothing in 14. With O₂ or O₃ as the only co-reactant, all 12 processes of Co, Cu, Ni and W really gave oxides, but it gave the metal in 7. It was off by a mean 122 K (23% of the absolute temperature; +89 K with its sign) in 11 lowest reported temperatures of growth, most of all on the nitrides, against 79 K for guessing their median. In 11 temperatures of decomposition, many only bounds and none on Cu or Ni, it was off by 264 K (51%; +264 K), or 135 K (26%; +84 K) with graphite, against 66 K. Those figures count as 650 °C the 2 that didn't grow below that, and the 7 that didn't decompose (1 with graphite)."], "members": [{"member": "Si2Cl6 and then H2", "note": "Any metal from the precursor by itself grows at this compound face's rates, though it would soon cover the face, so such growth may be false. MoBr3 leaves as fast as its vapour pressure in the model allows at 350 to 375 °C in rev-vdW-DF2; 400 to 425 °C in r²SCAN+rVV10; 375 to 400 °C in optB88-vdW. That rate is an upper bound, and the pressure can be several powers of ten off, so any etching, onset or end of growth there is unsure.", "rev-vdW-DF2": 0.0, "r²SCAN+rVV10": 0.0, "optB88-vdW": 0.0, "RPBE": 0.0}, {"member": "Si2H6", "note": "Any metal from the precursor by itself grows at this compound face's rates, though it would soon cover the face, so such growth may be false. MoBr3 leaves as fast as its vapour pressure in the model allows at 350 to 450 °C in rev-vdW-DF2; 400 to 500 °C in r²SCAN+rVV10; 375 to 475 °C in optB88-vdW. That rate is an upper bound, and the pressure can be several powers of ten off, so any etching, onset or end of growth there is unsure.", "rev-vdW-DF2": 0.0, "r²SCAN+rVV10": 0.0, "optB88-vdW": 0.0, "RPBE": 0.0}, {"member": "Si3H8", "note": "Any metal from the precursor by itself grows at this compound face's rates, though it would soon cover the face, so such growth may be false. MoBr3 leaves as fast as its vapour pressure in the model allows at 350 to 450 °C in rev-vdW-DF2; 400 to 500 °C in r²SCAN+rVV10; 375 to 475 °C in optB88-vdW. That rate is an upper bound, and the pressure can be several powers of ten off, so any etching, onset or end of growth there is unsure.", "rev-vdW-DF2": 0.0, "r²SCAN+rVV10": 0.0, "optB88-vdW": 0.0, "RPBE": 0.0}, {"member": "SiCl4 and then H2", "note": "Any metal from the precursor by itself grows at this compound face's rates, though it would soon cover the face, so such growth may be false. MoBr3 leaves as fast as its vapour pressure in the model allows at 350 to 400 °C in rev-vdW-DF2; 400 to 425 °C in r²SCAN+rVV10; 375 to 400 °C in optB88-vdW. That rate is an upper bound, and the pressure can be several powers of ten off, so any etching, onset or end of growth there is unsure.", "rev-vdW-DF2": 0.0, "r²SCAN+rVV10": 0.0, "optB88-vdW": 0.0, "RPBE": 0.0}, {"member": "SiH2Cl2", "note": "Any metal from the precursor by itself grows at this compound face's rates, though it would soon cover the face, so such growth may be false. MoBr3 leaves as fast as its vapour pressure in the model allows at 350 to 425 °C in rev-vdW-DF2; 400 to 500 °C in r²SCAN+rVV10; 375 to 475 °C in optB88-vdW. That rate is an upper bound, and the pressure can be several powers of ten off, so any etching, onset or end of growth there is unsure.", "rev-vdW-DF2": 0.0, "r²SCAN+rVV10": 0.0, "optB88-vdW": 0.0}, {"member": "SiH2I2", "note": "Any metal from the precursor by itself grows at this compound face's rates, though it would soon cover the face, so such growth may be false. MoBr3 leaves as fast as its vapour pressure in the model allows at 350 to 450 °C in rev-vdW-DF2; 400 to 500 °C in r²SCAN+rVV10; 375 to 475 °C in optB88-vdW. That rate is an upper bound, and the pressure can be several powers of ten off, so any etching, onset or end of growth there is unsure.", "rev-vdW-DF2": 0.0, "r²SCAN+rVV10": 0.0, "optB88-vdW": 0.0, "RPBE": 0.0}, {"member": "SiH3CH3", "note": "Any metal from the precursor by itself grows at this compound face's rates, though it would soon cover the face, so such growth may be false. MoBr3 leaves as fast as its vapour pressure in the model allows at 350 to 450 °C in rev-vdW-DF2; 400 to 500 °C in r²SCAN+rVV10; 375 to 475 °C in optB88-vdW. That rate is an upper bound, and the pressure can be several powers of ten off, so any etching, onset or end of growth there is unsure.", "rev-vdW-DF2": 0.0, "r²SCAN+rVV10": 0.0, "optB88-vdW": 0.0, "RPBE": 0.0}, {"member": "SiH3Cl", "note": "Any metal from the precursor by itself grows at this compound face's rates, though it would soon cover the face, so such growth may be false. MoBr3 leaves as fast as its vapour pressure in the model allows at 375 and 425 to 450 °C in rev-vdW-DF2; 400 to 500 °C in r²SCAN+rVV10; 375 to 475 °C in optB88-vdW. That rate is an upper bound, and the pressure can be several powers of ten off, so any etching, onset or end of growth there is unsure. At 400 °C in rev-vdW-DF2 the cycles don't settle, but swing, and their mean is given. Such swings need the model's uniform layer, and may not be real.", "rev-vdW-DF2": 0.0, "r²SCAN+rVV10": 0.0, "optB88-vdW": 0.0, "RPBE": 0.0}, {"member": "SiH3N(CH3)2", "note": "Any metal from the precursor by itself grows at this compound face's rates, though it would soon cover the face, so such growth may be false. MoBr3 leaves as fast as its vapour pressure in the model allows at 350 to 450 °C in rev-vdW-DF2; 400 to 500 °C in r²SCAN+rVV10; 375 to 475 °C in optB88-vdW. That rate is an upper bound, and the pressure can be several powers of ten off, so any etching, onset or end of growth there is unsure.", "rev-vdW-DF2": 0.0, "r²SCAN+rVV10": 0.0, "optB88-vdW": 0.0, "RPBE": 0.0}, {"member": "SiH4", "note": "Any metal from the precursor by itself grows at this compound face's rates, though it would soon cover the face, so such growth may be false. MoBr3 leaves as fast as its vapour pressure in the model allows at 350 to 450 °C in rev-vdW-DF2; 400 to 500 °C in r²SCAN+rVV10; 375 to 475 °C in optB88-vdW. That rate is an upper bound, and the pressure can be several powers of ten off, so any etching, onset or end of growth there is unsure.", "rev-vdW-DF2": 0.0, "r²SCAN+rVV10": 0.0, "optB88-vdW": 0.0, "RPBE": 0.0}, {"member": "SiH4 and then H2", "note": "Any metal from the precursor by itself grows at this compound face's rates, though it would soon cover the face, so such growth may be false. MoBr3 leaves as fast as its vapour pressure in the model allows at 350 to 425 °C in rev-vdW-DF2; 400 to 500 °C in r²SCAN+rVV10; 375 to 475 °C in optB88-vdW. That rate is an upper bound, and the pressure can be several powers of ten off, so any etching, onset or end of growth there is unsure.", "rev-vdW-DF2": 0.0, "r²SCAN+rVV10": 0.0, "optB88-vdW": 0.0, "RPBE": 0.0}, {"member": "SiHCl3 and then H2", "note": "Any metal from the precursor by itself grows at this compound face's rates, though it would soon cover the face, so such growth may be false. MoBr3 leaves as fast as its vapour pressure in the model allows at 350 to 400 °C in rev-vdW-DF2; 400 to 425 °C in r²SCAN+rVV10; 375 to 400 °C in optB88-vdW. That rate is an upper bound, and the pressure can be several powers of ten off, so any etching, onset or end of growth there is unsure.", "rev-vdW-DF2": 0.0, "r²SCAN+rVV10": 0.0, "optB88-vdW": 0.0, "RPBE": 0.0}]}]}